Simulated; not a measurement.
{"series": "The cleavage of anti-ThCr2Si2-type Bi2O2Se", "what_changes": "the plane", "about": "These values are gathered from the members' own records, and the series may have further members that aren't given here. A pair of members is compared in the methods that have both. The methods disagree on it if two put it in opposite orders, each by more than any stated margin, and it's otherwise too close to tell if one is within that margin. Signs are counted likewise. A percentage is null where the mean size is within the margin. Agreement between methods doesn't show that they're right.", "quantities": [{"quantity": "the lowest relaxed work of separation, in J/m²", "methods_and_checks": ["The work of separation is the energy to part the crystal at a cut, per unit area, and so is the sum of the two new faces' energies. The rigid one moves the two sides apart with no atom relaxed, and the traction is its slope with the opening. r²SCAN relaxed a member in VASP 6.6.1 (a patched build), and any other functional is a single point on its structures, strained to its own lattice but for HSE06 and r²SCAN+rVV10. On the cases calculated so far, the main method missed its check against published measurements, most of them taken from abstracts or at second hand: Griffith's toughness was off by 31% (0.18 MPa√m) at the median of 37 measured planes of brittle crystals, and too low in 25, and the order was right in 92% of the pairs whose measurements differ by over 30%. The plane of lowest toughness was one that is seen to cleave most readily in 36 of 47 crystals."], "members": [{"member": "(0 0 1)", "note": "Even in the plane's own cell, the clean faces are a reconstruction that the search found, and which may need heat to form. Relaxed as they were cut, their work without spin is 0.28 J/m², or 12%, higher. The cut's two faces differ, and charge or a field can pass between them through so thin a slab. The work may then depend on its thickness. The rigid cut has no gap, as is usual for a polar cut, whose work may be much lower with a stepped cut in a larger cell than was searched. The wider slab's relaxation reaches its held middle, whose bonds changed by up to 0.0% and whose forces reach 0.6 eV/Å. So a thicker slab may give a lower work.", "r2SCAN": 0.904, "PBEsol": 1.09, "r2SCAN+rVV10": 1.319, "HSE06": 0.737}, {"member": "(1 0 1)", "r2SCAN": 0.938, "PBEsol": 1.063, "r2SCAN+rVV10": 1.337, "HSE06": 0.772}, {"member": "(1 1 0)", "note": "The narrow slab's relaxation reaches its held middle, whose bonds changed by up to 9.9% and whose forces reach 2.4 eV/Å. So a thicker slab may give a lower work. The cut's two faces differ, and charge or a field can pass between them through so thin a slab. The work may then depend on its thickness. A relaxation ended before it had converged.", "r2SCAN": 1.117, "PBEsol": 1.34, "r2SCAN+rVV10": 1.557, "HSE06": 0.892}, {"member": "(1 0 0)", "note": "The narrow slab's relaxation reaches its held middle, whose bonds changed by up to 11.3% and whose forces reach 0.8 eV/Å. So a thicker slab may give a lower work. The cut's two faces differ, and charge or a field can pass between them through so thin a slab. The work may then depend on its thickness. The wider slab's relaxation reaches its held middle, whose bonds changed by up to 7.0% and whose forces reach 0.6 eV/Å. So a thicker slab may give a lower work. A relaxation ended before it had converged.", "r2SCAN": 1.166, "PBEsol": 1.297, "r2SCAN+rVV10": 1.582, "HSE06": 0.979}], "agreement": {"margin": 0.03, "all methods": {"on_each_member's_sign": {"agree": 4, "disagree": 0}, "on_each_pair's_order": {"agree": 4, "disagree": 1, "too_close_to_tell": 1}}, "PBEsol against r2SCAN": {"on_each_member's_sign": {"agree": 4, "disagree": 0}, "on_each_pair's_order": {"agree": 4, "disagree": 1, "too_close_to_tell": 1}, "mean_difference": 0.166, "mean_absolute_difference_as_percent_of_the_mean_size": 16.1, "mean_absolute_difference_in_changes_between_members_as_percent_of_their_mean_size": 36.2}, "r2SCAN+rVV10 against r2SCAN": {"on_each_member's_sign": {"agree": 4, "disagree": 0}, "on_each_pair's_order": {"agree": 4, "disagree": 0, "too_close_to_tell": 2}, "mean_difference": 0.417, "mean_absolute_difference_as_percent_of_the_mean_size": 40.5, "mean_absolute_difference_in_changes_between_members_as_percent_of_their_mean_size": 12.8}, "HSE06 against r2SCAN": {"on_each_member's_sign": {"agree": 4, "disagree": 0}, "on_each_pair's_order": {"agree": 6, "disagree": 0}, "mean_difference": -0.186, "mean_absolute_difference_as_percent_of_the_mean_size": 18.1, "mean_absolute_difference_in_changes_between_members_as_percent_of_their_mean_size": 20.4}}}, {"quantity": "the rigid work of separation, in J/m²", "methods_and_checks": ["The work of separation is the energy to part the crystal at a cut, per unit area, and so is the sum of the two new faces' energies. The rigid one moves the two sides apart with no atom relaxed, and the traction is its slope with the opening. r²SCAN relaxed a member in VASP 6.6.1 (a patched build), and any other functional is a single point on its structures, strained to its own lattice but for HSE06 and r²SCAN+rVV10. On the cases calculated so far, the main method missed its check against published measurements, most of them taken from abstracts or at second hand: Griffith's toughness was off by 31% (0.18 MPa√m) at the median of 37 measured planes of brittle crystals, and too low in 25, and the order was right in 92% of the pairs whose measurements differ by over 30%. The plane of lowest toughness was one that is seen to cleave most readily in 36 of 47 crystals."], "members": [{"member": "(0 0 1)", "note": "Even in the plane's own cell, the clean faces are a reconstruction that the search found, and which may need heat to form. Relaxed as they were cut, their work without spin is 0.28 J/m², or 12%, higher. The cut's two faces differ, and charge or a field can pass between them through so thin a slab. The work may then depend on its thickness. The rigid cut has no gap, as is usual for a polar cut, whose work may be much lower with a stepped cut in a larger cell than was searched. The wider slab's relaxation reaches its held middle, whose bonds changed by up to 0.0% and whose forces reach 0.6 eV/Å. So a thicker slab may give a lower work.", "r2SCAN": 3.12, "PBEsol": 3.05, "r2SCAN+rVV10": 3.46}, {"member": "(1 0 1)", "r2SCAN": 1.707, "PBEsol": 1.69, "r2SCAN+rVV10": 2.1}, {"member": "(1 1 0)", "note": "The narrow slab's relaxation reaches its held middle, whose bonds changed by up to 9.9% and whose forces reach 2.4 eV/Å. So a thicker slab may give a lower work. The cut's two faces differ, and charge or a field can pass between them through so thin a slab. The work may then depend on its thickness. A relaxation ended before it had converged.", "r2SCAN": 2.71, "PBEsol": 2.6, "r2SCAN+rVV10": 3.1}, {"member": "(1 0 0)", "note": "The narrow slab's relaxation reaches its held middle, whose bonds changed by up to 11.3% and whose forces reach 0.8 eV/Å. So a thicker slab may give a lower work. The cut's two faces differ, and charge or a field can pass between them through so thin a slab. The work may then depend on its thickness. The wider slab's relaxation reaches its held middle, whose bonds changed by up to 7.0% and whose forces reach 0.6 eV/Å. So a thicker slab may give a lower work. A relaxation ended before it had converged.", "r2SCAN": 2.21, "PBEsol": 2.1, "r2SCAN+rVV10": 2.61}], "agreement": {"margin": 0.03, "all methods": {"on_each_member's_sign": {"agree": 4, "disagree": 0}, "on_each_pair's_order": {"agree": 6, "disagree": 0}}, "PBEsol against r2SCAN": {"on_each_member's_sign": {"agree": 4, "disagree": 0}, "on_each_pair's_order": {"agree": 6, "disagree": 0}, "mean_difference": -0.0768, "mean_absolute_difference_as_percent_of_the_mean_size": 3.1, "mean_absolute_difference_in_changes_between_members_as_percent_of_their_mean_size": 6.7}, "r2SCAN+rVV10 against r2SCAN": {"on_each_member's_sign": {"agree": 4, "disagree": 0}, "on_each_pair's_order": {"agree": 6, "disagree": 0}, "mean_difference": 0.381, "mean_absolute_difference_as_percent_of_the_mean_size": 15.6, "mean_absolute_difference_in_changes_between_members_as_percent_of_their_mean_size": 3.9}}}, {"quantity": "the peak of the rigid traction, in GPa", "methods_and_checks": ["The work of separation is the energy to part the crystal at a cut, per unit area, and so is the sum of the two new faces' energies. The rigid one moves the two sides apart with no atom relaxed, and the traction is its slope with the opening. r²SCAN relaxed a member in VASP 6.6.1 (a patched build), and any other functional is a single point on its structures, strained to its own lattice but for HSE06 and r²SCAN+rVV10. On the cases calculated so far, the main method missed its check against published measurements, most of them taken from abstracts or at second hand: Griffith's toughness was off by 31% (0.18 MPa√m) at the median of 37 measured planes of brittle crystals, and too low in 25, and the order was right in 92% of the pairs whose measurements differ by over 30%. The plane of lowest toughness was one that is seen to cleave most readily in 36 of 47 crystals."], "members": [{"member": "(0 0 1)", "note": "Even in the plane's own cell, the clean faces are a reconstruction that the search found, and which may need heat to form. Relaxed as they were cut, their work without spin is 0.28 J/m², or 12%, higher. The cut's two faces differ, and charge or a field can pass between them through so thin a slab. The work may then depend on its thickness. The rigid cut has no gap, as is usual for a polar cut, whose work may be much lower with a stepped cut in a larger cell than was searched. The wider slab's relaxation reaches its held middle, whose bonds changed by up to 0.0% and whose forces reach 0.6 eV/Å. So a thicker slab may give a lower work.", "r2SCAN": 15.0, "PBEsol": 14.4, "r2SCAN+rVV10": 15.9}, {"member": "(1 0 1)", "r2SCAN": 10.3, "PBEsol": 10.8, "r2SCAN+rVV10": 11.5}, {"member": "(1 1 0)", "note": "The narrow slab's relaxation reaches its held middle, whose bonds changed by up to 9.9% and whose forces reach 2.4 eV/Å. So a thicker slab may give a lower work. The cut's two faces differ, and charge or a field can pass between them through so thin a slab. The work may then depend on its thickness. A relaxation ended before it had converged.", "r2SCAN": 18.3, "PBEsol": 18.2, "r2SCAN+rVV10": 19.5}, {"member": "(1 0 0)", "note": "The narrow slab's relaxation reaches its held middle, whose bonds changed by up to 11.3% and whose forces reach 0.8 eV/Å. So a thicker slab may give a lower work. The cut's two faces differ, and charge or a field can pass between them through so thin a slab. The work may then depend on its thickness. The wider slab's relaxation reaches its held middle, whose bonds changed by up to 7.0% and whose forces reach 0.6 eV/Å. So a thicker slab may give a lower work. A relaxation ended before it had converged.", "r2SCAN": 12.8, "PBEsol": 12.6, "r2SCAN+rVV10": 13.9}], "agreement": {"margin": 0.3, "all methods": {"on_each_member's_sign": {"agree": 4, "disagree": 0}, "on_each_pair's_order": {"agree": 6, "disagree": 0}}, "PBEsol against r2SCAN": {"on_each_member's_sign": {"agree": 4, "disagree": 0}, "on_each_pair's_order": {"agree": 6, "disagree": 0}, "mean_difference": -0.1, "mean_absolute_difference_as_percent_of_the_mean_size": 2.5, "mean_absolute_difference_in_changes_between_members_as_percent_of_their_mean_size": 13.0}, "r2SCAN+rVV10 against r2SCAN": {"on_each_member's_sign": {"agree": 4, "disagree": 0}, "on_each_pair's_order": {"agree": 6, "disagree": 0}, "mean_difference": 1.1, "mean_absolute_difference_as_percent_of_the_mean_size": 7.8, "mean_absolute_difference_in_changes_between_members_as_percent_of_their_mean_size": 3.8}}}, {"quantity": "Griffith's toughness at its least, in MPa√m", "methods_and_checks": ["The work of separation is the energy to part the crystal at a cut, per unit area, and so is the sum of the two new faces' energies. The rigid one moves the two sides apart with no atom relaxed, and the traction is its slope with the opening. r²SCAN relaxed a member in VASP 6.6.1 (a patched build), and any other functional is a single point on its structures, strained to its own lattice but for HSE06 and r²SCAN+rVV10. On the cases calculated so far, the main method missed its check against published measurements, most of them taken from abstracts or at second hand: Griffith's toughness was off by 31% (0.18 MPa√m) at the median of 37 measured planes of brittle crystals, and too low in 25, and the order was right in 92% of the pairs whose measurements differ by over 30%. The plane of lowest toughness was one that is seen to cleave most readily in 36 of 47 crystals."], "members": [{"member": "(0 0 1)", "note": "Even in the plane's own cell, the clean faces are a reconstruction that the search found, and which may need heat to form. Relaxed as they were cut, their work without spin is 0.28 J/m², or 12%, higher. The cut's two faces differ, and charge or a field can pass between them through so thin a slab. The work may then depend on its thickness. The rigid cut has no gap, as is usual for a polar cut, whose work may be much lower with a stepped cut in a larger cell than was searched. The wider slab's relaxation reaches its held middle, whose bonds changed by up to 0.0% and whose forces reach 0.6 eV/Å. So a thicker slab may give a lower work.", "r2SCAN": 0.236}, {"member": "(1 0 1)", "r2SCAN": 0.256}, {"member": "(1 1 0)", "note": "The narrow slab's relaxation reaches its held middle, whose bonds changed by up to 9.9% and whose forces reach 2.4 eV/Å. So a thicker slab may give a lower work. The cut's two faces differ, and charge or a field can pass between them through so thin a slab. The work may then depend on its thickness. A relaxation ended before it had converged.", "r2SCAN": 0.291}, {"member": "(1 0 0)", "note": "The narrow slab's relaxation reaches its held middle, whose bonds changed by up to 11.3% and whose forces reach 0.8 eV/Å. So a thicker slab may give a lower work. The cut's two faces differ, and charge or a field can pass between them through so thin a slab. The work may then depend on its thickness. The wider slab's relaxation reaches its held middle, whose bonds changed by up to 7.0% and whose forces reach 0.6 eV/Å. So a thicker slab may give a lower work. A relaxation ended before it had converged.", "r2SCAN": 0.288}]}]}